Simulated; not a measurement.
{"property": "local vibrational modes of a defect", "host": "wurtzite AlN", "formula": "AlN", "defect": "Ge on a site of Al paired with an interstitial H", "symbol": "Ge_Al–H_i", "charge": "0", "space_group_of_the_host": "P6_3mc", "series": ["Local modes of an interstitial H paired with another defect, in wurtzite AlN", "Local modes of Ge_Al–H_i in wurtzite AlN, by charge", "Local modes of Ge_Al–H_i(0) across hosts"], "method": "Every value is calculated by DFT, and not measured, in the plane-wave PAW program VASP 6.6.1, and is in the meta-GGA r²SCAN unless it's under another method's name. The cell has 72 sites, on the lattice of r²SCAN in our DFT code, with one mean-value k-point, a cutoff of 500 eV and the PAW files Al, Ge_d, H_GW and N_GW_new. Each run began with a rough one in PBEsol. The form and spin that it starts from were the lowest at this charge in HSE06, in a search of many sites, shapes and spins in our DFT code, on an earlier build, in which this charge is stable for some Fermi levels. That leaves out states whose carrier spreads into the host's bands. Such a search misses a lower form in about 4% of cases. r²SCAN relaxed that start, and moved the light atom (H#1) by ±0.02 Å along three axes. The other force constants began as the perfect supercell's in r²SCAN, with guessed springs for new bonds. Those that a local mode needs were then calculated, by further moves along it, until at least 95% of it lay along calculated moves. That analysis is by our own code. To compare methods, the screened hybrid HSE06 and the GGAs PBEsol and RPBE were each set to relax the defect in that cell, and to move it there along the highest of those modes, up to three (only the highest of a degenerate set), allowing for a small change in their shape. All keep that one lattice. Each method's own would change its values. There is no dispersion term, spin–orbit coupling, temperature or zero-point expansion of the lattice.", "lab_check": "For modes of H, r²SCAN passed a check against 43 measured lines, mostly stretches, in Si, Ge, III–V and II–VI compounds and oxides. Taking the anharmonic fundamental where one is given, it was 3.3% off on average and 12% at worst, and its changes between defects in one host were 15% off, with the right sign in all 61 that were over 3%. Ten of those stretches have only a harmonic value, which was 5% too high on average. With the same anharmonic shifts, HSE06 was about 4% off (mostly too high), PBEsol 6% (mostly too low) and RPBE 3%. Over both H and heavier atoms, 45 isotope shifts were 4.6% off. Most of the measured lines were read in abstracts, reviews and tables, and no mode in a gap of the host's bands was among them.", "known_error": "In 95 defects in oxides, nitrides and other crystals with wide gaps, a cell of about twice this size changed local modes by 0.5% on average and 2.6% at most, but for one that relaxed otherwise. A 2×2×2 k-mesh changed those of about 120 defects by 0.2% on average and 3% at most. Harder PAW files at 950 eV changed 115 defects' modes by 0.5% on average and 7% at most. Moving every atom changed three defects' by at most 0.2%. A mode near a band's edge can count as local in one cell and not in another, and one can be missed if it's weakly localised, above all in a gap, or if it lies mostly on a displaced neighbour. Under 1,000 cm⁻¹ HSE06's values, which come from its forces, are now and then rough. ", "definitions": "A local mode here lies outside the perfect crystal's phonon bands (over 1% above their top, or in a gap and 2.5% clear of them), and has at least 30% of its kinetic energy on the light atoms and their neighbours. The defect's other atoms may have modes of their own, which are given apart, and only where they were calculated and lie over 2% above the bands. The point group is that of the atoms within about 3 Å of the defect, to 0.05 Å. Modes that it makes degenerate are given as one, at their mean, since the cell's shape and its k-points can split them, and can lower the point group too. Wavenumbers are harmonic unless they're called anharmonic, and are for each element's commonest isotope. Whether a mode shows in infrared absorption or Raman scattering isn't calculated. A light atom's force constants and own wavenumbers are with every other atom held, along its three principal axes, and aren't lines of a spectrum. Its quartiles are those of the wavenumbers among which its kinetic energy along that axis is shared once all atoms move. Inside the host's bands these are rough, since they rest mostly on the perfect crystal's force constants, and are no sharp lines. A small v is a vacancy.", "structure_in_r²SCAN": {"shape": "One Ge lies on a 4-fold site of Al, with 1 H at 1.71 Å and 4 N at 1.90 to 1.99 Å. One H lies between the sites, with 1 Ge at 1.71 Å and 2 Al at 1.80 Å. Those two atoms are 1.71 Å apart.", "point_group": "Cs", "atoms_Å": {"H#1": "0.000 0.000 0.000", "Ge#2": "-1.397 0.807 -0.557", "Al#3": "0.029 -1.701 -0.578", "Al#4": "1.487 0.829 -0.580"}, "largest_force_left_eV/Å": 0.005}, "electrons_in_r²SCAN": {"net_spin_μB": 0, "least_gap_within_one_spin_at_the_k_point_eV": 4.33, "energies_of_other_net_spins_above_it_unrelaxed_eV": {"2 μB": 4.36}}, "top_of_the_host's_phonon_bands_in_r²SCAN": "898 cm⁻¹, from the force constants of a perfect cell of 160 sites. Those lack the long-range field of the longest longitudinal optical waves, which may lie higher, or in a gap. Without that field a gap among the optical bands can also close, and a mode in it then isn't listed.", "local_modes": [{"r²SCAN_wavenumber_cm⁻¹": 1732, "degeneracy": 1, "lies": "93% above the host's phonon bands", "motion": "It mainly stretches Ge#2–H#1.", "shares_of_its_kinetic_energy": {"H#1": 0.97}, "moves_for_a_longest_of_1": {"H#1": "0.86 -0.48 0.16"}, "changes_of_bonds_with_those_moves": {"H#1–Ge#2": 0.99, "H#1–Al#3": -0.42, "H#1–Al#4": -0.43}, "direction_of_H#1's_move": "81° from the c axis", "isotopes_in_r²SCAN": [{"change": "D in place of H at H#1", "wavenumber_cm⁻¹": 1245, "shift_cm⁻¹": -486.6, "ratio_of_H's_to_D's": 1.391}], "by_method_cm⁻¹": {"r²SCAN": 1732, "HSE06": 1708, "PBEsol": 1665, "RPBE": 1679}, "methods'_range_as_%_of_their_mean": 3.9}, {"r²SCAN_wavenumber_cm⁻¹": 1616, "degeneracy": 1, "lies": "80% above the host's phonon bands", "shares_of_its_kinetic_energy": {"H#1": 0.97}, "moves_for_a_longest_of_1": {"H#1": "0.49 0.87 0.01"}, "changes_of_bonds_with_those_moves": {"H#1–Al#3": 0.83, "H#1–Al#4": -0.81}, "direction_of_H#1's_move": "89° from the c axis", "isotopes_in_r²SCAN": [{"change": "D in place of H at H#1", "wavenumber_cm⁻¹": 1166, "shift_cm⁻¹": -449.9, "ratio_of_H's_to_D's": 1.386}], "by_method_cm⁻¹": {"r²SCAN": 1616, "HSE06": 1611, "PBEsol": 1558, "RPBE": 1569}, "methods'_range_as_%_of_their_mean": 3.6}, {"r²SCAN_wavenumber_cm⁻¹": 1372, "degeneracy": 1, "lies": "53% above the host's phonon bands", "shares_of_its_kinetic_energy": {"H#1": 0.95}, "moves_for_a_longest_of_1": {"H#1": "-0.15 0.07 0.99"}, "changes_of_bonds_with_those_moves": {"H#1–Ge#2": 0.17, "H#1–Al#3": 0.39, "H#1–Al#4": 0.42}, "direction_of_H#1's_move": "9° from the c axis", "isotopes_in_r²SCAN": [{"change": "D in place of H at H#1", "wavenumber_cm⁻¹": 1003, "shift_cm⁻¹": -369.5, "ratio_of_H's_to_D's": 1.368}], "by_method_cm⁻¹": {"r²SCAN": 1372, "HSE06": 1369, "PBEsol": 1317, "RPBE": 1327}, "methods'_range_as_%_of_their_mean": 4.1}], "light_atoms_in_r²SCAN": [{"atom": "H#1", "neighbours_Å": {"Ge#2": 1.707, "Al#3": 1.797, "Al#4": 1.798}, "principal_axes": [{"axis": "-0.86 0.48 -0.17", "force_constant_eV/Å²": 10.8, "own_wavenumber_cm⁻¹": 1710, "quartiles_cm⁻¹": [1730, 1730, 1730]}, {"axis": "0.49 0.87 0.01", "force_constant_eV/Å²": 9.39, "own_wavenumber_cm⁻¹": 1592, "quartiles_cm⁻¹": [1620, 1620, 1620]}, {"axis": "-0.15 0.07 0.99", "force_constant_eV/Å²": 6.71, "own_wavenumber_cm⁻¹": 1346, "quartiles_cm⁻¹": [1370, 1370, 1370]}], "harmonic_zero_point_energy_saved_by_D_meV": 84}], "bonds_by_method_Å": {"H#1–Ge#2": {"r²SCAN": 1.707, "HSE06": 1.723, "PBEsol": 1.723, "RPBE": 1.722}}, "host_crystal": {"primitive_cell_Å": ["3.1071 0.0000 0.0000", "-1.5536 2.6908 0.0000", "0.0000 0.0000 4.9789"], "supercell_matrices": {"72 sites": [[-3, -1, -1], [3, 1, -1], [0, -3, 1]]}}, "run_times": ["r²SCAN relaxation, force constants and local modes, in VASP, in the small cell (73 atoms): 772 s on 16 vCPUs (Intel Xeon).", "HSE06 relaxation and displacements, in VASP, in the small cell (73 atoms): 840 s on 16 vCPUs (Intel Xeon).", "PBEsol relaxation and displacements, in VASP, in the small cell (73 atoms): 229 s on 16 vCPUs (AMD EPYC).", "RPBE relaxation and displacements, in VASP, in the small cell (73 atoms): 215 s on 16 vCPUs (AMD EPYC).", "r²SCAN single point at another spin, in VASP, in the small cell (73 atoms): 117 s on 16 vCPUs (AMD EPYC)."]}